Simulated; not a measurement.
{"material": "P-4m2 InGaSb₂(100) [zincblende (110)] on P2₁/c La₂SiO₅(010)", "family": "junctions of semiconductors and insulators", "design": {"substrate": "La2SiO5", "film": "InGaSb2", "fit": 1}, "method": "One abrupt interface between two stoichiometric slabs in vacuum, at 0 K, with the film strained to the substrate. Indices are on the axes of each space group's standard setting. Each crystal was relaxed beforehand in r²SCAN+rVV10 in VASP. The learned potential PET-MAD ranked its faces and endings, and with D3 chose the arrangement, and but for magnetic metals and some other magnets set the film's thinning and inner displacements and each slab's far face, which DFT holds as they are. r²SCAN+rVV10 in our DFT code (PAW, 480 eV, dipole correction) relaxed up to 6 Å on each side of the interface, and the same atoms of each slab alone, for up to three pairs of endings. The values are those of the pair with the highest work of separation less the cost of its two cuts, which is the potential's less what the bare slabs gain in DFT. Band edges are those of the unstrained bulk crystals in HSE06, plus any spin–orbit shift from r²SCAN in VASP, lined up by the atoms' potentials in each slab's middle, and followed to the interface along any field there.", "check_against_measurements": {"summary": "The valence offsets were compared with published measurements on 103 pairs, whatever face was measured, and the conduction offsets on 40, many of them derived from measured gaps. They were 0.91 and 0.93 eV off (root mean square). Half of the valence offsets were within 0.38 eV, but 19 missed by over 1 eV, and the worst by 3.9 eV. Sorted afterwards, those with a face that is said to be made neutral by a partly filled plane, or with a warning of a field, did no better than predicting no change, and those with a gap of over 6 eV were about 1.2 eV off. The work and the dipole are unchecked. About a fifth of the library was added after this comparison: most of its magnets, ordered alloys and semimetals, every crystal of over 24 atoms, and those with Pr, Nd or a noble gas.", "properties": {"valence offset": {"bar": "missed, with a mean error in a change of 0.92 eV, against a bar of 0.35 and 1.76 for predicting no change", "least_change_taken_as_resolved": "0.95 eV"}, "conduction offset": {"bar": "missed, with a mean error in a change of 0.70 eV, against a bar of 0.35 and 1.42 for predicting no change", "least_change_taken_as_resolved": "0.95 eV"}}}, "warnings": ["Under this face, InGaSb₂'s ordered cell has planes with unlike shares of In and Ga, where a random alloy's are alike. So its bare levels and the values belong to this ordering and ending, and needn't be the alloy's.", "Only those faces of La₂SiO₅ that have small cells were tried, so it may have one of lower energy.", "InGaSb₂ is a small ordered cell, which stands for a crystal whose mixed atoms are usually disordered. Its gap and band edges may differ from a random one's by a few tenths of an eV.", "Nothing tests how far the two crystals would react in time, or whether this interface could be grown. Other faces, endings or oxygen contents can give very different values."], "caution": "Some of these results are doubtful; see the notes after them.", "substrate": {"formula": "La2SiO5", "space_group": "P2_1/c", "lattice_lengths_A": [9.279, 7.502, 7.012], "face": "(010)", "cells_in_the_ending": 1, "outer_planes_before_relaxing": "O, La₂O₂ at 0.8 Å, SiO at 1.3 Å, O at 1.6 Å", "on_the_relaxed_bare_face": "each element's outermost atom lies at a depth of 0.0 Å for O, 0.9 Å for La and 1.2 Å for Si", "hse06_gap_eV": 6.24, "r2scan_rvv10_gap_without_spin_orbit_coupling_eV": 5.07, "spin_orbit_coupling_included": true, "bare_ionisation_energy_eV": 6.88, "bare_electron_affinity_eV": 0.64}, "film": {"formula": "InGaSb2", "space_group": "P-4m2", "lattice_lengths_A": [4.445, 4.445, 6.388], "face": "(100)", "cells_in_the_ending": 1, "outer_planes_before_relaxing": "InSb, GaSb at 2.2 Å", "on_the_relaxed_bare_face": "each element's outermost atom lies at a depth of 0.0 Å for Sb, 0.7 Å for In and 2.3 Å for Ga", "note": "The lattice lengths are the unstrained crystal's, and the bare levels the strained film's.", "hse06_gap_eV": 0.11, "r2scan_rvv10_gap_without_spin_orbit_coupling_eV": 0.06, "spin_orbit_coupling_included": true, "bare_ionisation_energy_eV": 4.58, "bare_electron_affinity_eV": 4.47}, "fit": "4 cells of InGaSb₂(100) on 2 of La₂SiO₅(010), with [010] along [100], in 123.3 Å² and 240 atoms; the film is strained by +4.9% and +3.5% in the plane and −2.4% along its normal", "values": {"valence_offset_eV": 3.69, "conduction_offset_eV": -2.44, "work_of_separation_J_per_m2": 0.76, "shortest_distance_across_A": 2.18, "interface_dipole_eV": 1.39, "alignment": "straddling (type I), with the lower conduction edge in InGaSb₂ and the higher valence edge in InGaSb₂"}, "standard_errors": {}, "definitions": {"valence_offset_eV": "The film's valence edge less the substrate's.", "conduction_offset_eV": "The film's conduction edge less the substrate's.", "work_of_separation_J_per_m2": "The energy to part the interface into two relaxed slabs, with the film still strained.", "shortest_distance_across_A": "The shortest distance between an atom of the substrate and one of the film.", "interface_dipole_eV": "How far joining raises the film's levels against the substrate's, from where a common vacuum level puts them."}, "search": ["the learned potential PET-MAD, with D3's dispersion, relaxed 32 placings of 2 pairs of endings, and has a work of separation of 0.76 J/m² for this one", "La₂SiO₅ ends, before relaxing and in one cell of its face, in O, La₂O₂ at 0.8 Å, SiO at 1.3 Å, O at 1.6 Å", "InGaSb₂ ends, before relaxing and in one cell of its face, in InSb, GaSb at 2.2 Å", "InGaSb₂'s indices are on its ordered cell's axes, and its (100) is the (110) face of its parent zincblende"], "other_endings": ["in the same DFT with InGaSb₂ ending in GaSb, InSb at 2.2 Å, which ranks 0.07 J/m² behind: valence offset +3.54 eV, conduction offset −2.59 eV, dipole +1.35 eV and work of separation 0.69 J/m², with a bare ionisation energy of 4.68 eV for InGaSb₂ and Ga–O nearest across (its joined cell's furthest atom, of O, moved 1.23 Å; less sure, for a rearranged joined cell)"], "bonding": "shortest distance across 2.18 Å (In–O, the film's atom first); contacts within 1.17 times their covalent radii and 0.7 Å of both atoms' shortest: In–O 4.1 per nm² at 2.18–2.36 Å, Sb–La 3.2 per nm² at 3.31–3.59 Å", "structure": {"cell_A": [[-2.962, 8.794, 0.0], [-14.023, 0.0, 0.0], [0.0, 0.0, 53.76]], "symbols": "O La O O La Si O O O O Si La O O La O O La O O La Si O O O O Si La O O La O O La O O La Si O O O O Si La O O La O O La O O La Si O O O O Si La O O La O O La O O La Si O O O O Si La O O La O O La O O La Si O O O O Si La O O La O O La O O La Si O O O O Si La O O La O O La O O La Si O O O O Si La O O La O O La O O La Si O O O O Si La O O La O O La O O La Si O O O O Si La O O La O Ga Sb In Sb Ga Sb In Sb Ga Sb In Sb Ga Sb In Sb Ga Sb In Sb Ga Sb In Sb Ga Sb In Sb Ga Sb In Sb Ga Sb In Sb Ga Sb In Sb Ga Sb In Sb Ga Sb In Sb Ga Sb In Sb Ga Sb In Sb Ga Sb In Sb Ga Sb In Sb Ga Sb In Sb Ga Sb In Sb Ga Sb In Sb Ga Sb In Sb", "substrate_atoms": 160, "positions_from_the_learned_potential_A": [[-7.29, 3.74, 7.13], [-6.09, 5.48, 8.17], [-14.21, 1.08, 7.91], [-5.99, 7.81, 7.92], [-8.11, 8.63, 7.97], [-7.39, 2.65, 8.28], [-8.26, 6.3, 8.36], [-3.75, 5.42, 8.71], [-6.21, 3.13, 9.34], [-1.72, 2.62, 9.28], [-2.46, 6.11, 9.43], [-1.85, 0.14, 9.6], [-4.22, 0.94, 9.73], [-9.67, 7.7, 9.84], [-3.92, 3.39, 10.12], [-2.1, 5.21, 10.73], [-5.68, 5.25, 10.76], [-7.49, 3.4, 11.48], [-6.06, 7.77, 11.62], [-0.67, 1.0, 11.65], [-5.44, 0.08, 11.67], [-5.89, 6.2, 12.04], [-5.29, 2.57, 12.1], [-2.82, 3.19, 12.36], [-7.14, 5.59, 12.9], [-4.66, 6.22, 13.15], [-4.1, 2.63, 13.21], [-4.57, 8.69, 13.56], [-9.31, 7.8, 13.57], [-3.9, 1.05, 13.61], [-2.47, 5.37, 13.78], [-4.34, 3.58, 14.48], [-7.84, 3.58, 14.52], [-5.97, 5.37, 15.22], [-0.39, 1.05, 15.38], [-5.81, 7.8, 15.42], [-8.07, 8.69, 15.44], [-7.6, 2.63, 15.79], [-8.17, 6.22, 15.84], [-3.64, 5.59, 16.09], [-6.34, 3.2, 16.65], [-1.8, 2.58, 16.9], [-2.37, 6.17, 16.96], [-1.9, 0.1, 17.31], [-4.17, 0.99, 17.32], [-9.58, 7.74, 17.36], [-4.0, 3.42, 17.53], [-2.13, 5.21, 18.23], [-5.64, 5.21, 18.27], [-7.51, 3.42, 18.97], [-6.07, 7.74, 19.13], [-0.66, 0.99, 19.17], [-5.41, 0.1, 19.19], [-5.88, 6.17, 19.54], [-5.31, 2.58, 19.59], [-2.83, 3.2, 19.84], [-7.12, 5.5, 20.43], [-4.68, 6.26, 20.66], [-4.09, 2.63, 20.69], [-4.58, 8.77, 21.17], [-9.31, 7.85, 21.09], [-3.93, 1.05, 21.06], [-2.5, 5.44, 21.29], [-4.29, 3.67, 21.9], [-8.37, 3.65, 22.84], [-6.02, 5.41, 22.76], [-14.4, 1.14, 23.08], [-5.68, 7.69, 23.03], [-5.13, 0.05, 23.04], [-7.48, 2.57, 23.67], [-8.19, 6.39, 23.25], [-3.65, 5.71, 23.57], [-5.98, 3.1, 23.89], [-1.28, 2.45, 25.12], [-2.36, 6.22, 24.47], [-1.89, 0.02, 24.9], [-3.4, 1.3, 23.85], [-9.71, 7.86, 24.7], [-3.63, 3.36, 24.5], [-2.13, 5.04, 25.53], [-14.3, 3.74, 7.13], [-13.11, 5.48, 8.17], [-7.19, 1.08, 7.91], [-13.0, 7.81, 7.92], [-15.13, 8.63, 7.97], [-14.4, 2.65, 8.28], [-15.27, 6.3, 8.36], [-10.76, 5.42, 8.71], [-13.22, 3.13, 9.34], [-8.73, 2.62, 9.28], [-9.47, 6.11, 9.43], [-8.86, 0.14, 9.6], [-11.23, 0.94, 9.73], [-2.66, 7.7, 9.84], [-10.93, 3.39, 10.12], [-9.12, 5.21, 10.73], [-12.69, 5.25, 10.76], [-14.5, 3.4, 11.48], [-13.08, 7.77, 11.62], [-7.68, 1.0, 11.65], [-12.45, 0.08, 11.67], [-12.9, 6.2, 12.04], [-12.31, 2.57, 12.1], [-9.83, 3.19, 12.36], [-14.15, 5.59, 12.9], [-11.68, 6.22, 13.15], [-11.11, 2.63, 13.21], [-11.58, 8.69, 13.56], [-16.33, 7.8, 13.57], [-10.91, 1.05, 13.61], [-9.48, 5.37, 13.78], [-11.35, 3.58, 14.48], [-14.85, 3.58, 14.52], [-12.98, 5.37, 15.22], [-7.41, 1.05, 15.38], [-12.82, 7.8, 15.42], [-15.08, 8.69, 15.44], [-14.61, 2.63, 15.79], [-15.18, 6.22, 15.84], [-10.65, 5.59, 16.09], [-13.35, 3.2, 16.65], [-8.82, 2.58, 16.9], [-9.38, 6.17, 16.96], [-8.91, 0.1, 17.31], [-11.18, 0.99, 17.32], [-16.59, 7.74, 17.36], [-11.01, 3.42, 17.53], [-9.14, 5.21, 18.23], [-12.65, 5.21, 18.27], [-14.52, 3.42, 18.97], [-13.09, 7.74, 19.13], [-7.67, 0.99, 19.17], [-12.42, 0.1, 19.19], [-12.89, 6.17, 19.54], [-12.32, 2.58, 19.59], [-9.84, 3.2, 19.84], [-14.14, 5.53, 20.42], [-11.68, 6.23, 20.64], [-11.1, 2.62, 20.7], [-11.58, 8.74, 21.13], [-16.35, 7.87, 21.11], [-10.93, 1.05, 21.1], [-9.5, 5.45, 21.24], [-11.32, 3.62, 21.92], [-1.27, 3.66, 22.68], [-13.05, 5.42, 22.71], [-7.49, 1.12, 22.92], [-12.77, 7.75, 22.95], [-15.1, 8.79, 23.03], [-14.49, 2.68, 23.69], [-15.21, 6.39, 23.34], [-10.69, 5.7, 23.44], [-13.04, 3.35, 23.99], [-8.17, 2.26, 25.15], [-9.45, 6.33, 24.31], [-11.89, 8.71, 24.9], [-10.68, 1.19, 24.26], [-16.62, 7.74, 25.05], [-10.55, 3.38, 24.46], [-9.25, 5.32, 25.54], [-4.12, 5.29, 45.82], [-2.28, 3.47, 46.63], [-14.72, 4.04, 44.32], [-6.09, 4.6, 44.19], [-4.52, 5.14, 42.06], [-2.36, 3.43, 42.06], [-14.66, 4.06, 39.89], [-6.03, 4.61, 39.89], [-4.52, 5.14, 37.72], [-2.36, 3.43, 37.72], [-14.66, 4.06, 35.56], [-6.03, 4.61, 35.55], [-4.52, 5.14, 33.38], [-2.36, 3.43, 33.39], [-14.7, 4.07, 31.16], [-6.01, 4.6, 31.21], [-4.52, 5.19, 29.05], [-2.44, 3.42, 29.0], [-14.7, 3.91, 26.84], [-5.83, 4.92, 26.77], [-2.64, 0.89, 45.82], [-3.76, 7.87, 46.63], [-16.2, 8.44, 44.32], [-4.61, 0.2, 44.19], [-3.04, 0.74, 42.06], [-3.85, 7.83, 42.06], [-16.14, 8.45, 39.89], [-4.55, 0.22, 39.89], [-3.04, 0.74, 37.72], [-3.85, 7.83, 37.72], [-16.14, 8.45, 35.56], [-4.55, 0.22, 35.55], [-3.04, 0.74, 33.38], [-3.85, 7.83, 33.39], [-16.19, 8.45, 31.15], [-4.53, 0.21, 31.22], [-3.16, 0.77, 28.97], [-3.87, 7.85, 28.92], [-15.7, 8.32, 27.13], [-4.72, 0.24, 26.86], [-11.87, 7.49, 45.82], [-10.03, 5.67, 46.63], [-8.45, 6.24, 44.32], [-13.85, 6.8, 44.19], [-12.27, 7.34, 42.06], [-10.12, 5.63, 42.06], [-8.39, 6.26, 39.89], [-13.78, 6.81, 39.89], [-12.27, 7.34, 37.72], [-10.12, 5.63, 37.72], [-8.39, 6.26, 35.56], [-13.78, 6.81, 35.55], [-12.27, 7.34, 33.38], [-10.12, 5.63, 33.39], [-8.33, 6.26, 31.27], [-13.79, 6.84, 31.21], [-12.24, 7.24, 29.04], [-10.15, 5.52, 29.23], [-8.3, 6.21, 27.27], [-13.51, 6.57, 26.83], [-10.39, 3.09, 45.82], [-8.55, 1.27, 46.63], [-6.97, 1.84, 44.32], [-12.37, 2.4, 44.19], [-10.79, 2.94, 42.06], [-8.64, 1.24, 42.06], [-6.91, 1.86, 39.89], [-12.3, 2.41, 39.89], [-10.79, 2.94, 37.72], [-8.64, 1.24, 37.72], [-6.91, 1.86, 35.56], [-12.3, 2.41, 35.55], [-10.79, 2.94, 33.38], [-8.64, 1.24, 33.39], [-6.92, 1.83, 31.16], [-12.36, 2.4, 31.32], [-10.87, 2.84, 29.18], [-8.68, 1.21, 28.97], [-6.86, 2.29, 27.0], [-12.31, 2.34, 27.07]], "relaxed_positions_A": [[-7.29, 3.74, 7.13], [-6.09, 5.48, 8.17], [-14.21, 1.08, 7.91], [-5.99, 7.81, 7.92], [-8.11, 8.63, 7.97], [-7.39, 2.65, 8.28], [-8.26, 6.3, 8.36], [-3.75, 5.42, 8.71], [-6.21, 3.13, 9.34], [-1.72, 2.62, 9.28], [-2.46, 6.11, 9.43], [-1.85, 0.14, 9.6], [-4.22, 0.94, 9.73], [-9.67, 7.7, 9.84], [-3.92, 3.39, 10.12], [-2.1, 5.21, 10.73], [-5.68, 5.25, 10.76], [-7.49, 3.4, 11.48], [-6.06, 7.77, 11.62], [-0.67, 1.0, 11.65], [-5.44, 0.08, 11.67], [-5.89, 6.2, 12.04], [-5.29, 2.57, 12.1], [-2.82, 3.19, 12.36], [-7.14, 5.59, 12.9], [-4.66, 6.22, 13.15], [-4.1, 2.63, 13.21], [-4.57, 8.69, 13.56], [-9.31, 7.8, 13.57], [-3.9, 1.05, 13.61], [-2.47, 5.37, 13.78], [-4.34, 3.58, 14.48], [-7.84, 3.58, 14.52], [-5.97, 5.37, 15.22], [-0.39, 1.05, 15.38], [-5.81, 7.8, 15.42], [-8.07, 8.69, 15.44], [-7.6, 2.63, 15.79], [-8.17, 6.22, 15.84], [-3.64, 5.59, 16.09], [-6.34, 3.2, 16.65], [-1.8, 2.58, 16.9], [-2.37, 6.17, 16.96], [-1.9, 0.1, 17.31], [-4.17, 0.99, 17.32], [-9.58, 7.74, 17.36], [-4.0, 3.42, 17.53], [-2.13, 5.21, 18.23], [-5.64, 5.21, 18.27], [-7.51, 3.42, 18.97], [-6.07, 7.74, 19.13], [-0.66, 0.99, 19.17], [-5.41, 0.1, 19.19], [-5.88, 6.17, 19.54], [-5.31, 2.58, 19.59], [-2.83, 3.2, 19.84], [-7.12, 5.49, 20.43], [-4.69, 6.26, 20.67], [-4.09, 2.63, 20.7], [-4.58, 8.76, 21.17], [-9.31, 7.85, 21.08], [-3.92, 1.05, 21.08], [-2.51, 5.44, 21.3], [-4.29, 3.67, 21.91], [-8.37, 3.65, 22.83], [-6.02, 5.4, 22.74], [-14.39, 1.14, 23.07], [-5.7, 7.69, 23.04], [-5.15, 0.04, 23.04], [-7.48, 2.58, 23.67], [-8.2, 6.38, 23.27], [-3.66, 5.73, 23.57], [-5.98, 3.11, 23.9], [-1.28, 2.44, 25.12], [-2.36, 6.22, 24.47], [-1.89, 0.01, 24.9], [-3.42, 1.28, 23.87], [-9.7, 7.85, 24.74], [-3.61, 3.36, 24.47], [-2.12, 5.04, 25.54], [-14.3, 3.74, 7.13], [-13.11, 5.48, 8.17], [-7.19, 1.08, 7.91], [-13.0, 7.81, 7.92], [-15.13, 8.63, 7.97], [-14.4, 2.65, 8.28], [-15.27, 6.3, 8.36], [-10.76, 5.42, 8.71], [-13.22, 3.13, 9.34], [-8.73, 2.62, 9.28], [-9.47, 6.11, 9.43], [-8.86, 0.14, 9.6], [-11.23, 0.94, 9.73], [-2.66, 7.7, 9.84], [-10.93, 3.39, 10.12], [-9.12, 5.21, 10.73], [-12.69, 5.25, 10.76], [-14.5, 3.4, 11.48], [-13.08, 7.77, 11.62], [-7.68, 1.0, 11.65], [-12.45, 0.08, 11.67], [-12.9, 6.2, 12.04], [-12.31, 2.57, 12.1], [-9.83, 3.19, 12.36], [-14.15, 5.59, 12.9], [-11.68, 6.22, 13.15], [-11.11, 2.63, 13.21], [-11.58, 8.69, 13.56], [-16.33, 7.8, 13.57], [-10.91, 1.05, 13.61], [-9.48, 5.37, 13.78], [-11.35, 3.58, 14.48], [-14.85, 3.58, 14.52], [-12.98, 5.37, 15.22], [-7.41, 1.05, 15.38], [-12.82, 7.8, 15.42], [-15.08, 8.69, 15.44], [-14.61, 2.63, 15.79], [-15.18, 6.22, 15.84], [-10.65, 5.59, 16.09], [-13.35, 3.2, 16.65], [-8.82, 2.58, 16.9], [-9.38, 6.17, 16.96], [-8.91, 0.1, 17.31], [-11.18, 0.99, 17.32], [-16.59, 7.74, 17.36], [-11.01, 3.42, 17.53], [-9.14, 5.21, 18.23], [-12.65, 5.21, 18.27], [-14.52, 3.42, 18.97], [-13.09, 7.74, 19.13], [-7.67, 0.99, 19.17], [-12.42, 0.1, 19.19], [-12.89, 6.17, 19.54], [-12.32, 2.58, 19.59], [-9.84, 3.2, 19.84], [-14.14, 5.51, 20.41], [-11.68, 6.23, 20.64], [-11.1, 2.62, 20.7], [-11.58, 8.73, 21.12], [-16.36, 7.87, 21.1], [-10.93, 1.05, 21.11], [-9.51, 5.43, 21.26], [-11.31, 3.62, 21.94], [-1.29, 3.65, 22.67], [-13.05, 5.41, 22.7], [-7.48, 1.11, 22.92], [-12.77, 7.75, 22.96], [-15.1, 8.78, 23.03], [-14.49, 2.68, 23.69], [-15.22, 6.38, 23.33], [-10.7, 5.71, 23.47], [-13.06, 3.37, 24.01], [-8.18, 2.26, 25.14], [-9.45, 6.31, 24.33], [-11.89, 8.71, 24.89], [-10.69, 1.19, 24.28], [-16.61, 7.74, 25.06], [-10.55, 3.37, 24.47], [-9.25, 5.3, 25.56], [-4.11, 5.28, 45.87], [-2.26, 3.46, 46.69], [-14.71, 4.04, 44.37], [-6.08, 4.59, 44.24], [-4.51, 5.13, 42.11], [-2.35, 3.43, 42.11], [-14.65, 4.05, 39.95], [-6.02, 4.61, 39.94], [-4.51, 5.13, 37.77], [-2.35, 3.43, 37.78], [-14.65, 4.05, 35.61], [-6.02, 4.61, 35.6], [-4.51, 5.13, 33.44], [-2.35, 3.43, 33.44], [-14.69, 4.05, 31.2], [-6.01, 4.59, 31.27], [-4.53, 5.16, 29.12], [-2.42, 3.41, 29.02], [-14.69, 3.92, 26.85], [-5.84, 4.89, 26.84], [-2.63, 0.89, 45.87], [-3.75, 7.86, 46.69], [-16.19, 8.43, 44.37], [-4.6, 0.19, 44.24], [-3.03, 0.74, 42.11], [-3.83, 7.82, 42.11], [-16.13, 8.45, 39.95], [-4.54, 0.21, 39.94], [-3.03, 0.74, 37.77], [-3.83, 7.82, 37.78], [-16.13, 8.45, 35.61], [-4.54, 0.21, 35.6], [-3.03, 0.74, 33.44], [-3.83, 7.82, 33.44], [-16.19, 8.44, 31.21], [-4.54, 0.19, 31.29], [-3.15, 0.76, 29.06], [-3.88, 7.83, 28.96], [-15.72, 8.32, 27.16], [-4.68, 0.23, 26.94], [-11.86, 7.48, 45.87], [-10.02, 5.66, 46.69], [-8.44, 6.23, 44.37], [-13.83, 6.79, 44.24], [-12.26, 7.33, 42.11], [-10.1, 5.62, 42.11], [-8.38, 6.25, 39.95], [-13.77, 6.8, 39.94], [-12.26, 7.33, 37.77], [-10.1, 5.62, 37.78], [-8.38, 6.25, 35.61], [-13.77, 6.8, 35.6], [-12.26, 7.33, 33.44], [-10.1, 5.62, 33.44], [-8.35, 6.23, 31.3], [-13.79, 6.82, 31.26], [-12.24, 7.27, 29.11], [-10.15, 5.52, 29.22], [-8.29, 6.22, 27.29], [-13.51, 6.58, 26.9], [-10.38, 3.08, 45.87], [-8.54, 1.26, 46.69], [-6.95, 1.84, 44.37], [-12.35, 2.39, 44.24], [-10.78, 2.93, 42.11], [-8.62, 1.23, 42.11], [-6.9, 1.85, 39.95], [-12.29, 2.41, 39.94], [-10.78, 2.93, 37.77], [-8.62, 1.23, 37.78], [-6.9, 1.85, 35.61], [-12.29, 2.41, 35.6], [-10.78, 2.93, 33.44], [-8.62, 1.23, 33.44], [-6.91, 1.83, 31.21], [-12.35, 2.39, 31.36], [-10.87, 2.84, 29.22], [-8.66, 1.23, 28.99], [-6.83, 2.25, 27.02], [-12.3, 2.34, 27.09]], "largest_force_eV_per_A": 0.034}, "notes_on_the_results": {"warnings": ["r²SCAN inverts InGaSb₂'s bands, at least with spin–orbit coupling, so its shifts are those of its p and s levels at Γ, which were told apart once beforehand. Its edges are less sure for that.", "The joined cell has rearranged, moving an atom of O in La₂SiO₅ by 1.2 Å, and another search could end elsewhere."]}, "run_times": ["structure search with the learned potential PET-MAD and D3 (240 atoms): 708 s on 16 vCPUs (AMD EPYC).", "r²SCAN+rVV10 potentials and edges of a bulk crystal in our DFT code, 2 runs (4 to 32 atoms): 4 to 19 s each on 16 vCPUs (AMD EPYC, Intel Xeon).", "HSE06 band edges of a bulk crystal in our DFT code (32 atoms): 12 s on 60 vCPUs (AMD EPYC).", "HSE06 band edges of a bulk crystal in our DFT code (4 atoms): 6 s on 16 vCPUs (AMD EPYC).", "r²SCAN+rVV10 relaxation of a slab in our DFT code, 5 runs (80 to 240 atoms): 67 to 1,146 s each on 16 vCPUs (AMD EPYC, Intel Xeon).", "r²SCAN+rVV10 single point of a slab in our DFT code, 2 runs (240 atoms): 254 to 279 s each on 60 vCPUs (AMD EPYC).", "r²SCAN+rVV10 single point of a slab in our DFT code, 3 runs (80 to 160 atoms): 85 to 197 s each on 16 vCPUs (AMD EPYC, Intel Xeon)."]}